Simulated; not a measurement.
{"material": "Im-3m Fe(100) on P4/nmm AcOBr(001)", "family": "metals on semiconductors and insulators", "design": {"substrate": "AcOBr", "film": "Fe", "fit": 1}, "method": "Our DFT code. r²SCAN+rVV10 with PAW at 480 eV and a dipole correction, on two stoichiometric slabs that meet at one interface, in vacuum. A metal's slab is about 12 Å thick, and another's about 18 to 22 Å, or less in the densest crystals. The learned potential PET-MAD, with D3, thins the strained film, relaxes each slab's far face, and searches the placings of a few stored endings. It moves a magnetic metal, and some other magnets, only as a whole, and those thin as a usual metal does. For up to three pairs of endings, DFT then relaxes up to 6 Å on each side of the interface, with the rest of the film rigid, and the same atoms of each slab alone. The values are those of the pair with the highest work of separation less the cost of its two cuts, which is the potential's less what the bare slabs gain in DFT. Band edges are the unstrained bulk crystals' in HSE06, plus spin–orbit shifts from r²SCAN in VASP where an element is as heavy as Cu (in a magnet, only with Se, Br, Te or I). They are lined up by the atoms' potentials in each slab's middle, and followed to the interface along any field there. Where a metal's carriers enter r²SCAN's own bands, they are read just behind the relaxed atoms. The crystals were relaxed once beforehand in VASP's r²SCAN+rVV10, and PET-MAD ranked their faces.", "check_against_measurements": {"summary": "The barriers were compared with published measurements on 249 pairs, whatever face was measured and with a pair's two barriers related by its measured gap, and were 0.45 eV off for electrons and 0.53 for holes (root mean square), with the largest misses on wide gaps. Their differences between two substrates under one metal beat predicting none, though for electrons only narrowly without the gaps of over 5 eV, but those between two metals on one substrate didn't: they were 0.44 eV off against 0.38, though 70% of those measured at 0.2 eV or more had the right sign. The works were compared with those of 62 pairs, mostly from liquid drops on ceramics or glass and then raised by 28% (the median by which the solid metals' calculated surface energies exceed their liquids' measured surface tensions), and were 0.76 J/m² too high on average, most of all on nitrides, SiC and diamond, and their differences were worse than predicting none (1.04 against 0.54 J/m²). The dipole is unchecked. Where two metals' barriers were calculated to differ by 0.65 eV or more, the measured difference was typically a third of that, so a ranking of metals is the calculation's, and may not hold in real contacts. The 25 electron barriers that were calculated at 0.6 eV or less, with 1.5 eV or more for holes, were 0.5 eV too low on average. About a fifth of the library was added after this comparison: most of its magnets, ordered alloys and semimetals, every crystal of over 24 atoms, and those with Pr, Nd or a noble gas. Eleven electron barriers with those metals, seven of them Cr's, were then 0.77 eV off, or 0.43 without Cr on BN, which was 2.2 eV too low. Three more were stopped unfinished.", "properties": {"electron barrier": {"bar": "missed, with an error in a change of substrate of 0.63 eV, against a bar of 0.40 and 1.31 for predicting no change", "least_change_taken_as_resolved": "0.65 eV"}, "hole barrier": {"bar": "missed, with an error in a change of substrate of 0.80 eV, against a bar of 0.40 and 1.71 for predicting no change", "least_change_taken_as_resolved": "0.8 eV"}}, "failed": {"a barrier's change between two metals on one substrate": "an error of 0.44 eV, against a bar of 0.40 and 0.38 for predicting no change", "work of separation": "an error in a change of 1.04 J/m², against a bar of 0.45 and 0.54 for predicting no change"}}, "known_limit": "Against measurements of liquid metals on crystals with a gap, this method's works of separation did worse than predicting no change. They are those of ideal, clean faces, and can be many times the measured ones, above all on diamond, SiC and nitrides.", "no_result": "The electrons did not reach self-consistency.", "run_times": ["structure search with the learned potential PET-MAD and D3 (81 atoms): 128 s on 16 vCPUs (AMD EPYC).", "r²SCAN+rVV10 potentials and edges of a bulk crystal in our DFT code (6 atoms): 6 s on 16 vCPUs (AMD EPYC).", "HSE06 band edges of a bulk crystal in our DFT code (6 atoms): 75 s on 16 vCPUs (AMD EPYC).", "r²SCAN+rVV10 relaxation of a slab in our DFT code, 2 runs (36 to 81 atoms): 123 to 9,173 s each on 16 vCPUs (AMD EPYC, Intel Xeon).", "r²SCAN+rVV10 single point of a slab in our DFT code (36 atoms): 76 s on 16 vCPUs (AMD EPYC).", "r²SCAN+rVV10 relaxation of a slab in our DFT code (45 atoms): 394 s on 16 vCPUs (AMD EPYC).", "r²SCAN+rVV10 single point of a slab in our DFT code (45 atoms): 135 s on 16 vCPUs (AMD EPYC)."]}